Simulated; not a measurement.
{"series": "Selective deposition: Hf(NMe₂)₄ [tetrakis(dimethylamido)hafnium] on a layer of each inhibitor on bare Cu(100)", "what_changes": "the inhibitor", "about": "These values are gathered from the members' own records, and the series may have further members that aren't given here. A pair of members is compared in the methods that have both. The methods disagree on it if two put it in opposite orders, each by more than any stated margin, and it's otherwise too close to tell if one is within that margin. Signs are counted likewise. A percentage is null where the mean size is within the margin. Agreement between methods doesn't show that they're right.", "quantities": [{"quantity": "the whole precursor's adsorption energy on the full layer, in eV", "methods_and_checks": ["Plane-wave PAW DFT on slabs in the DFT code. Learned potentials proposed the structures, r²SCAN+rVV10 converged them, and any other method is a single point on those. Energies have no zero-point terms. Each member has the fastest of its searched reactions, by transition-state theory at 250 °C and 10 Pa, so the sort can change along the series. A product can fall back until its by-product leaves, or until a further step uses it up, which is assumed to take a second. An H atom that splits off an arriving molecule on a metal is assumed not to return. The layer is one packing in a small periodic cell, on an ideal slab, and a missing molecule repeats in every cell. A real layer has a range of gaps, and boundaries and dirt, and can spread aside to make room. A co-reactant can also change it, as by hydrolysing a silane's remaining ligands. So these numbers don't say whether a real film grows. No barrier in a layer has been checked against a measurement. Forty cases on layers were searched again, from another seed and with twice the effort. In r²SCAN+rVV10, 76 bound states moved by 0.06 eV on average (5% of the binding), and three were lower by 0.2 to 0.9 eV. 126 reactions' tops moved by 0.15 eV (13% of their mean distance from the gas's level): 12 were lower by 0.2 to 1.3 eV, and 14 higher by 0.2 to 1.0. So the fastest rate at 250 °C moved over a hundredfold on 17 of 75 faces. Both searches share their potentials and their rules for sites, and can miss the same path. These are calculated steps on ideal slabs, and no forecast of whether or where a film grows, even where the methods agree. A rule that we built on such steps called 22 of 50 published cases of selective deposition rightly (44%), where always saying “no selectivity” gets 25."], "members": [{"member": "aniline", "r²SCAN+rVV10": -0.8, "rev-vdW-DF2": -0.68, "optB88-vdW": -1.03}]}, {"quantity": "the energy of the fastest reaction's top on the full layer, from the reactants, in eV"}, {"quantity": "the whole precursor's adsorption energy on the layer with one molecule missing, in eV", "methods_and_checks": ["Plane-wave PAW DFT on slabs in the DFT code. Learned potentials proposed the structures, r²SCAN+rVV10 converged them, and any other method is a single point on those. Energies have no zero-point terms. Each member has the fastest of its searched reactions, by transition-state theory at 250 °C and 10 Pa, so the sort can change along the series. A product can fall back until its by-product leaves, or until a further step uses it up, which is assumed to take a second. An H atom that splits off an arriving molecule on a metal is assumed not to return. The layer is one packing in a small periodic cell, on an ideal slab, and a missing molecule repeats in every cell. A real layer has a range of gaps, and boundaries and dirt, and can spread aside to make room. A co-reactant can also change it, as by hydrolysing a silane's remaining ligands. So these numbers don't say whether a real film grows. No barrier in a layer has been checked against a measurement. Forty cases on layers were searched again, from another seed and with twice the effort. In r²SCAN+rVV10, 76 bound states moved by 0.06 eV on average (5% of the binding), and three were lower by 0.2 to 0.9 eV. 126 reactions' tops moved by 0.15 eV (13% of their mean distance from the gas's level): 12 were lower by 0.2 to 1.3 eV, and 14 higher by 0.2 to 1.0. So the fastest rate at 250 °C moved over a hundredfold on 17 of 75 faces. Both searches share their potentials and their rules for sites, and can miss the same path. These are calculated steps on ideal slabs, and no forecast of whether or where a film grows, even where the methods agree. A rule that we built on such steps called 22 of 50 published cases of selective deposition rightly (44%), where always saying “no selectivity” gets 25."], "members": [{"member": "aniline", "r²SCAN+rVV10": -1.08, "rev-vdW-DF2": -0.93, "optB88-vdW": -1.33}]}, {"quantity": "the energy of the fastest reaction's top on the layer with one molecule missing, from the reactants, in eV"}]}